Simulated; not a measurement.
{"formula": "TiNi2In5", "space_group": "I4/mmm", "property": "orbital make-up of the electronic states", "method": {"name": "r²SCAN, with Löwdin's projections of the states", "program": "our DFT code", "known_error": "In our tests on 61 crystals, our DFT code and VASP agreed within 0.05 eV on a centre and 1 point on a share nine times in ten, but another choice of orbitals often changes a share by 10 to 60% of itself, and typically moves a centre by 0.1 eV, or by 0.3 for an early metal's d and 0.7 for a metal's p."}, "notes": ["Our DFT code projects the states on free atoms' orbitals, made orthogonal by Löwdin's method, and our own script averages over energy, so counts and shares are approximate.", "A shell's centre is the mean energy of the middle 80% of its filled states, over all its element's atoms, and its marks are the means around their 10% and 90% points. Its count includes its share of the bonds, so a formally empty shell has one too.", "Energies are from the Fermi level, and states are counted down to −12 eV, or −17 for Ti 3d, In 5s and In 5p. A shell may have gaps between its marks, so its centre is a mean and needn't be a level. Weight in a distant band can pull a mark far out, and the centre too.", "Densities of states are of both spins, and are converged to about 5%, except beside narrow peaks and in dips. Those at the Fermi level are averaged over about 0.1 eV, so beside a steep edge they take in its tail.", "The rest of the states lies in shells that aren't named, such as most elements' outer s, or in no orbital, as between the atoms. Most metals' empty p shells aren't projected on, so their neighbours' counts and shares take in part of that weight.", "These states are calculated without spin–orbit coupling, which would split In 5p."], "caution": "The crystal's structure or ground state is in some doubt; see the notes after the results.", "structure": {"cell": {"a": 4.281, "c": 15.763}, "sites": [["Ti", "2a", 0, 0, 0], ["Ni", "4e", 0, 0, 0.2432], ["In", "2b", 0, 0, 0.5], ["In", "8g", 0, 0.5, 0.1459]], "relaxed_in": "r²SCAN", "starting_structure": "a guess, made by putting other elements into a structure that a learned potential had relaxed, and scaling its cell"}, "values": {"filled_shells": {"Ti 3d": {"electrons_per_atom": 3.0, "centre_eV": -1.33, "lower_mark_eV": -4.1, "upper_mark_eV": -0.2}, "Ni 3d": {"electrons_per_atom": 9.0, "centre_eV": -1.75, "lower_mark_eV": -3.0, "upper_mark_eV": -0.8}, "In 5s": {"electrons_per_atom": 1.1, "centre_eV": -6.19, "lower_mark_eV": -9.6, "upper_mark_eV": -2.3}, "In 5p": {"electrons_per_atom": 2.2, "centre_eV": -3.92, "lower_mark_eV": -8.3, "upper_mark_eV": -1.0}}, "states_at_the_fermi_level_per_eV_per_atom": 0.35, "mean_states_per_eV_per_atom_in_ranges_from_the_fermi_level": {"−1.5 to 0 eV": 0.88, "−0.3 to 0 eV": 0.48, "0 to 0.3 eV": 0.29, "0 to 1.5 eV": 0.59}, "shares_at_the_fermi_level_percent": {"Ti 3d": 35, "Ni 3d": 30, "In 5p": 26, "In 5s": 5, "the rest": 4}, "states_at_the_fermi_level_per_eV_per_atom_of_its_element": {"Ti 3d": 0.99, "Ni 3d": 0.43, "In 5s": 0.028, "In 5p": 0.15}}, "ground_state": {"method": "r²SCAN", "program": "our DFT code", "energy_above_hull_meV_per_atom": 121, "magnetic_order": "antiferromagnetic", "kind_of_order_is_decided_in_this_method": false}, "notes_on_the_results": {"notes": ["Within 1.5 eV of the Fermi level the density of states, per eV and atom and averaged over about 0.1 eV, is highest (2.55) at the lower end of that range. Within 1.5 eV of the Fermi level it is lowest (0.27) at +0.25 eV.", "The remaining notes are on the crystal's structure and ground state.", "The magnetic order is undecided, since the lowest states are too close to rank with confidence. DFT often gives a metal weak moments that the real one lacks, so this one's may not be real."]}, "run_times": {"this_property": ["Our DFT code, r²SCAN single point with density of states (16 atoms, 192 k-points, 1,125-point k-mesh for the density of states, spin-polarised): 44 s on 16 vCPUs (AMD EPYC)."]}}